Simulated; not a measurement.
{"formula": "Pd3AuP8", "space_group": "R-3", "property": "Bader charges", "method": {"name": "r²SCAN, with Bader's analysis of the density", "program": "our DFT code", "known_error": "In our tests on over 100 crystals, our DFT code's and VASP's mean charges of an element differed by 0.01 e in the median, and by about 0.3 e at most, in perchlorates, where our DFT code's match a calculation with all the electrons."}, "notes": ["A Bader charge is not an oxidation state: in a salt it's usually smaller, and in an alloy it also counts how the atoms share the space.", "Our own script averages the atoms' charges, and gives any maximum of the density on a bond between two like atoms of a non-metal or metalloid to those atoms.", "Electrons between the atoms, as in an electride, count as an atom's unless the density has a maximum there.", "The values leave out spin–orbit coupling."], "values": {"mean_charges_e": {"Pd": 0.03, "Au": -0.11, "P": 0.0}, "mean_basin_volumes_Å3": {"Pd": 15.6, "Au": 18.4, "P": 16.2}}, "structure": {"cell": {"a": 8.189, "c": 10.062}, "sites": [["Pd", "9d", 0.5, 0, 0.5], ["Au", "3b", 0, 0, 0.5], ["P", "6c", 0, 0, 0.1089], ["P", "18f", 0.0205, 0.2657, 0.3671]], "relaxed_in": "r²SCAN", "starting_structure": "a guess, made by putting other elements into another crystal's structure, and relaxing or resizing it with learned potentials"}, "ground_state": {"method": "r²SCAN", "program": "our DFT code", "energy_above_hull_meV_per_atom": 93, "magnetic_order": "none"}, "run_times": {"this_property": ["Our DFT code, r²SCAN single point with Bader charges (12 atoms, 432 k-points): 11 s on 16 vCPUs (AMD EPYC)."]}}